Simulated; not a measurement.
{"series": "Adsorption of SiHMe3 on the bare nonpolar faces of hexagonal semiconductors", "what_changes": "the compound", "about": "These values are gathered from the members' own records, and the series may have further members that aren't given here. A pair of members is compared in the methods that have both. The methods disagree on it if two put it in opposite orders, each by more than any stated margin, and it's otherwise too close to tell if one is within that margin. Signs are counted likewise. A percentage is null where the mean size is within the margin. Agreement between methods doesn't show that they're right.", "quantities": [{"quantity": "adsorption energy, in eV", "methods_and_checks": ["Plane-wave PAW DFT, with one adsorbate in a periodic slab's cell. A learned potential proposed the poses, r²SCAN+rVV10 relaxed the best, and the other functionals took its lowest structure, which they relaxed again on metals and left as it was elsewhere, so another form may be lower in them. Each value is for the lowest structure found in which the adsorbate stays whole, counted from the clean slab and the free adsorbate, and is negative for binding. A member that reacted in every start, or in effect in its lowest structure, is missing. Reactions weren't searched for and no barrier was calculated, so a member with no remark on a lower product may be only metastable too. Members can also differ in their cell, as each one's coverage shows, and unlike surfaces in their slab's thickness and in how fully they're ended."], "members": [{"member": "bare AlN(10-10)", "note": "1.1 per nm²; H partly bonded to the surface's Al at 1.84 Å; the search also met a lower product of a reaction, at -2.80 eV in r²SCAN+rVV10; its class is unchecked against measurements", "r²SCAN+rVV10": -1.05, "rev-vdW-DF2": -0.93, "RPBE-D3": -0.95, "HSE06-D3": -1.25, "ωB97M-V": -1.08}, {"member": "bare GaN(10-10)", "note": "1.0 per nm²; H partly bonded to the surface's Ga at 1.83 Å; the search also met a lower product of a reaction, at -2.74 eV in r²SCAN+rVV10; its class is unchecked against measurements", "r²SCAN+rVV10": -0.93, "rev-vdW-DF2": -0.79, "RPBE-D3": -0.8, "HSE06-D3": -1.05, "ωB97M-V": -0.92}, {"member": "bare wurtzite ZnO(10-10)", "note": "0.7 per nm²; H bonded to the surface's Zn at 1.79 Å; the search also met a lower product of a reaction, at -1.79 eV in r²SCAN+rVV10; its class is unchecked against measurements", "r²SCAN+rVV10": -0.95, "rev-vdW-DF2": -0.78, "RPBE-D3": -0.91, "HSE06-D3": -0.98, "ωB97M-V": -0.88}], "agreement": {"margin": 0.05, "all methods": {"on_each_member's_sign": {"agree": 3, "disagree": 0}, "on_each_pair's_order": {"agree": 1, "disagree": 1, "too_close_to_tell": 1}}, "rev-vdW-DF2 against r²SCAN+rVV10": {"on_each_member's_sign": {"agree": 3, "disagree": 0}, "on_each_pair's_order": {"agree": 2, "disagree": 0, "too_close_to_tell": 1}, "mean_difference": 0.143, "mean_absolute_difference_as_percent_of_the_mean_size": 14.7, "mean_absolute_difference_in_changes_between_members_as_percent_of_their_mean_size": 41.7}, "RPBE-D3 against r²SCAN+rVV10": {"on_each_member's_sign": {"agree": 3, "disagree": 0}, "on_each_pair's_order": {"agree": 1, "disagree": 0, "too_close_to_tell": 2}, "mean_difference": 0.09, "mean_absolute_difference_as_percent_of_the_mean_size": 9.2, "mean_absolute_difference_in_changes_between_members_as_percent_of_their_mean_size": 75.0}, "HSE06-D3 against r²SCAN+rVV10": {"on_each_member's_sign": {"agree": 3, "disagree": 0}, "on_each_pair's_order": {"agree": 2, "disagree": 0, "too_close_to_tell": 1}, "mean_difference": -0.117, "mean_absolute_difference_as_percent_of_the_mean_size": 11.9, "mean_absolute_difference_in_changes_between_members_as_percent_of_their_mean_size": 141.7}, "ωB97M-V against r²SCAN+rVV10": {"on_each_member's_sign": {"agree": 3, "disagree": 0}, "on_each_pair's_order": {"agree": 2, "disagree": 0, "too_close_to_tell": 1}, "mean_difference": 0.0167, "mean_absolute_difference_as_percent_of_the_mean_size": 3.8, "mean_absolute_difference_in_changes_between_members_as_percent_of_their_mean_size": 83.3}}}]}